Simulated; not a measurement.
{"series": "Core-level shifts of the host's atoms around a guest on a site of C next to an interstitial O in 4H-SiC", "what_changes": "the guest and the charge, and with them at times the shape or the kind of site", "about": "These values are gathered from the members' own records, and the series may have further members that aren't given here. A pair of members is compared in the methods that have both. The methods disagree on it if two put it in opposite orders, each by more than any stated margin, and it's otherwise too close to tell if one is within that margin. Signs are counted likewise. A percentage is null where the mean size is within the margin. Agreement between methods doesn't show that they're right.", "quantities": [{"quantity": "the Si 2p shift of the defect's own Si, or else of the one whose bonds it changes most, or if our count of bonds finds none, of the one within 5.5 Å that has the largest initial-state shift, against its own site in the perfect crystal (or, if it's on none, the mean of the sites), in eV", "methods_and_checks": ["Each is a ΔSCF shift in VASP, with a whole core hole, on r²SCAN's structure in a cell of 160 sites, and is positive for a higher binding energy. A small v is a vacancy. This method missed its lab check: r²SCAN's shifts of hosts' atoms were a mean 56% off those measured for the same bonds at surfaces, at interfaces and in films, mostly too large at charged defects and too small at neutral ones, and its shifts of guests were 89% off. That of Si–H in silicon had the wrong sign, and no metal's line was checked. In our tests on a few gas molecules, the frozen core of this PAW file for Si made Si 2p shifts about 10% larger than all-electron ΔSCF's in PySCF with bonds to F or Cl, and about 20% with bonds to O."], "members": [{"member": "B_C–O_i(+1)", "note": "The Si is on or near a site of its own, 1.8 Å from the nearest part of the defect, and has 1 O at 1.76 Å and 3 C at 1.83 to 1.87 Å. The site of C that holds B and O is of kind 2 of 2, which has 4 Si at 1.89 Å in the perfect crystal.", "r²SCAN": 1.42, "HSE06": 1.44, "PBEsol": 1.33}, {"member": "B_C–O_i(-1)", "note": "The Si is on or near a site of its own, 1.9 Å from the nearest part of the defect, and has 1 B at 1.89 Å and 3 C at 1.90 Å. The site of C that holds B is of kind 2 of 2, which has 4 Si at 1.89 Å in the perfect crystal.", "r²SCAN": -1.28, "HSE06": -1.28, "PBEsol": -1.19}, {"member": "Cl_C–O_i(+1)", "note": "The Si is on or near a site of its own, 2.1 Å from the nearest part of the defect, and has 3 C at 1.84 Å and 1 Cl at 2.10 Å. The site of C that holds Cl is of kind 2 of 2, which has 4 Si at 1.89 Å in the perfect crystal.", "r²SCAN": 1.32, "HSE06": 1.37, "PBEsol": 1.23}, {"member": "Cl_C–O_i(-1)", "note": "The Si is on or near a site of its own, 2.3 Å from the nearest part of the defect, and has 3 C at 1.86 Å, 1 Cl at 2.31 Å and 2 Si at 2.45 to 2.46 Å. The site of C that holds Cl is of kind 2 of 2, which has 4 Si at 1.89 Å in the perfect crystal.", "r²SCAN": -1.57, "HSE06": -1.65, "PBEsol": -1.36}, {"member": "F_C–O_i(+1)", "note": "The Si is on or near a site of its own, 1.7 Å from the nearest part of the defect, and has 1 F at 1.74 Å and 3 C at 1.83 to 1.86 Å. The site of C that holds O is of kind 2 of 2, which has 4 Si at 1.89 Å in the perfect crystal.", "r²SCAN": 1.62, "HSE06": 1.67, "PBEsol": 1.51}, {"member": "N_C–O_i(+1)", "note": "The Si is on or near a site of its own, 1.6 Å from the nearest part of the defect, and has 1 O at 1.59 Å, 2 C at 1.82 Å and 1 N at 1.88 Å. The site of C that holds N is of kind 1 of 2, which has 4 Si at 1.88 to 1.90 Å in the perfect crystal.", "r²SCAN": 1.38, "HSE06": 1.39, "PBEsol": 1.29}, {"member": "N_C–O_i(-1)", "note": "The Si is on or near a site of its own, 1.7 Å from the nearest part of the defect, and has 1 O at 1.69 Å, 3 C at 1.92 to 1.94 Å and 1 N at 2.07 Å. The site of C that holds N is of kind 2 of 2, which has 4 Si at 1.89 Å in the perfect crystal. Another Si's initial-state shift in r²SCAN is the other way, -0.65 eV against this one's +0.03.", "HSE06": 0.06}, {"member": "O_C–O_i(+2)", "note": "The Si is on or near a site of its own, 1.6 Å from the nearest part of the defect, and has 2 O at 1.60 to 1.83 Å and 2 C at 1.80 Å. The site of C that holds O is of kind 1 of 2, which has 4 Si at 1.88 to 1.90 Å in the perfect crystal.", "r²SCAN": 2.15, "HSE06": 2.17, "PBEsol": 2.0}, {"member": "O_C–O_i(0)", "note": "The Si is on or near a site of its own, 1.6 Å from the nearest part of the defect, and has 1 O at 1.62 Å and 3 C at 1.85 to 1.90 Å. The empty site of C is of kind 2 of 2, which has 4 Si at 1.89 Å in the perfect crystal.", "r²SCAN": 0.48, "HSE06": 0.47, "PBEsol": 0.43}, {"member": "P_C–O_i(-1)", "note": "The Si is on or near a site of its own, 1.6 Å from the nearest part of the defect, and has 1 O at 1.65 Å, 3 C at 1.91 to 1.92 Å and 1 P at 2.19 Å. The site of C that holds P is of kind 2 of 2, which has 4 Si at 1.89 Å in the perfect crystal.", "r²SCAN": -0.77, "HSE06": -0.79, "PBEsol": -0.76}, {"member": "S_C–O_i(0)", "note": "The Si is on or near a site of its own, 1.7 Å from the nearest part of the defect, and has 1 O at 1.74 Å, 3 C at 1.88 to 1.94 Å and 1 S at 2.27 Å. The site of C that holds S is of kind 2 of 2, which has 4 Si at 1.89 Å in the perfect crystal. Another Si's initial-state shift in r²SCAN is the other way, -0.37 eV against this one's +0.38.", "r²SCAN": 0.37, "HSE06": 0.39, "PBEsol": 0.32}]}]}